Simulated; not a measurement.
{"material": "P-4m2 Ga₂AsP(100) [zincblende (110)] on P-3m1 Er₂O₂Se(01-11)", "family": "junctions of semiconductors and insulators", "design": {"substrate": "Er2O2Se", "film": "Ga2AsP", "fit": 1}, "method": "One abrupt interface between two stoichiometric slabs in vacuum, at 0 K, with the film strained to the substrate. Indices are on the axes of each space group's standard setting. Each crystal was relaxed beforehand in r²SCAN+rVV10 in VASP. The learned potential PET-MAD ranked its faces and endings, and with D3 chose the arrangement, and but for magnetic metals and some other magnets set the film's thinning and inner displacements and each slab's far face, which DFT holds as they are. r²SCAN+rVV10 in our DFT code (PAW, 480 eV, dipole correction) relaxed up to 6 Å on each side of the interface, and the same atoms of each slab alone, for up to three pairs of endings. The values are those of the pair with the highest work of separation less the cost of its two cuts, which is the potential's less what the bare slabs gain in DFT. Band edges are those of the unstrained bulk crystals in HSE06, plus any spin–orbit shift from r²SCAN in VASP, lined up by the atoms' potentials in each slab's middle, and followed to the interface along any field there.", "check_against_measurements": {"summary": "The valence offsets were compared with published measurements on 103 pairs, whatever face was measured, and the conduction offsets on 40, many of them derived from measured gaps. They were 0.91 and 0.93 eV off (root mean square). Half of the valence offsets were within 0.38 eV, but 19 missed by over 1 eV, and the worst by 3.9 eV. Sorted afterwards, those with a face that is said to be made neutral by a partly filled plane, or with a warning of a field, did no better than predicting no change, and those with a gap of over 6 eV were about 1.2 eV off. The work and the dipole are unchecked. About a fifth of the library was added after this comparison: most of its magnets, ordered alloys and semimetals, every crystal of over 24 atoms, and those with Pr, Nd or a noble gas.", "properties": {"valence offset": {"bar": "missed, with a mean error in a change of 0.92 eV, against a bar of 0.35 and 1.76 for predicting no change", "least_change_taken_as_resolved": "0.95 eV"}, "conduction offset": {"bar": "missed, with a mean error in a change of 0.70 eV, against a bar of 0.35 and 1.42 for predicting no change", "least_change_taken_as_resolved": "0.95 eV"}}}, "known_limit": "Where our DFT code holds a lanthanide's 4f shell in the core, it uses pslibrary's PAW files with an added f projector. That projector was set by agreement with VASP, so a repeat in VASP isn't wholly independent.", "warnings": ["Under this face, Ga₂AsP's ordered cell has planes with unlike shares of As and P, where a random alloy's are alike. So its bare levels and the values belong to this ordering and ending, and needn't be the alloy's.", "The 4f electrons of Er are held in the core, as for a trivalent atom, by pslibrary's PAW files with an added f projector that was set by agreement with VASP.", "Ga₂AsP is a small ordered cell, which stands for a crystal whose mixed atoms are usually disordered. Its gap and band edges may differ from a random one's by a few tenths of an eV.", "Nothing tests how far the two crystals would react in time, or whether this interface could be grown. Other faces, endings or oxygen contents can give very different values."], "substrate": {"formula": "Er2O2Se", "space_group": "P-3m1", "lattice_lengths_A": [3.767, 3.767, 6.712], "face": "(01-11)", "cells_in_the_ending": 1, "outer_planes_before_relaxing": "O, Er₂Se at 0.9 Å, O at 1.7 Å, O at 2.9 Å", "on_the_relaxed_bare_face": "each element's outermost atom lies at a depth of 0.0 Å for O, 0.4 Å for Se and 0.6 Å for Er", "hse06_gap_eV": 2.97, "r2scan_rvv10_gap_without_spin_orbit_coupling_eV": 2.5, "spin_orbit_coupling_included": true, "bare_ionisation_energy_eV": 5.28, "bare_electron_affinity_eV": 2.31}, "film": {"formula": "Ga2AsP", "space_group": "P-4m2", "lattice_lengths_A": [3.912, 3.912, 5.561], "face": "(100)", "cells_in_the_ending": 1, "outer_planes_before_relaxing": "GaP, GaAs at 2.0 Å", "on_the_relaxed_bare_face": "each element's outermost atom lies at a depth of 0.0 Å for P, 0.6 Å for Ga and 2.1 Å for As", "note": "The lattice lengths are the unstrained crystal's, and the bare levels the strained film's.", "hse06_gap_eV": 1.76, "r2scan_rvv10_gap_without_spin_orbit_coupling_eV": 1.45, "spin_orbit_coupling_included": true, "bare_ionisation_energy_eV": 5.36, "bare_electron_affinity_eV": 3.6}, "fit": "4 cells of Ga₂AsP(100) on 3 of Er₂O₂Se(01-11), with [021] along [10-1-1], in 84.3 Å² and 201 atoms; the film is strained by +1.6% and −4.6% in the plane and +0.3% along its normal", "values": {"valence_offset_eV": 0.93, "conduction_offset_eV": -0.28, "work_of_separation_J_per_m2": 0.78, "shortest_distance_across_A": 2.03, "interface_dipole_eV": 1.0, "alignment": "straddling (type I), with the lower conduction edge in Ga₂AsP and the higher valence edge in Ga₂AsP"}, "standard_errors": {}, "definitions": {"valence_offset_eV": "The film's valence edge less the substrate's.", "conduction_offset_eV": "The film's conduction edge less the substrate's.", "work_of_separation_J_per_m2": "The energy to part the interface into two relaxed slabs, with the film still strained.", "shortest_distance_across_A": "The shortest distance between an atom of the substrate and one of the film.", "interface_dipole_eV": "How far joining raises the film's levels against the substrate's, from where a common vacuum level puts them."}, "search": ["the learned potential PET-MAD, with D3's dispersion, relaxed 32 placings of 2 pairs of endings, and has a work of separation of 0.80 J/m² for this one", "Er₂O₂Se ends, before relaxing and in one cell of its face, in O, Er₂Se at 0.9 Å, O at 1.7 Å, O at 2.9 Å", "Ga₂AsP ends, before relaxing and in one cell of its face, in GaP, GaAs at 2.0 Å", "Ga₂AsP's indices are on its ordered cell's axes, and its (100) is the (110) face of its parent zincblende", "the potential has no spin, and was given Y in place of Er"], "other_endings": ["in the same DFT with Ga₂AsP ending in GaAs, GaP at 2.0 Å, which ranks 0.18 J/m² behind: valence offset +0.59 eV, conduction offset −0.62 eV, dipole +0.63 eV and work of separation 0.60 J/m², with a bare ionisation energy of 5.32 eV for Ga₂AsP and Ga–O nearest across (its joined cell's furthest atom, of Ga, moved 0.71 Å)"], "bonding": "shortest distance across 2.03 Å (Ga–O, the film's atom first); contacts within 1.17 times their covalent radii and 0.7 Å of both atoms' shortest: Ga–O 2.4 per nm² at 2.03–2.06 Å, Ga–Se 1.2 per nm² at 2.65 Å, P–Er 4.7 per nm² at 2.81–2.97 Å", "structure": {"cell_A": [[5.651, 7.463, 0.0], [-5.651, 7.463, 0.0], [0.0, 0.0, 57.6]], "symbols": "O Er Se Er O O Er Se Er O O Er Se Er O O Er Se Er O O Er Se Er O O Er Se Er O O Er Se Er O O Er Se Er O O Er Se Er O O Er Se Er O O Er Se Er O O Er Se Er O O Er Se Er O O Er Se Er O O Er Se Er O O Er Se Er O O Er Se Er O O Er Se Er O O Er Se Er O O Er Se Er O O Er Se Er O Ga As Ga P Ga As Ga P Ga As Ga P Ga As Ga P Ga As Ga P Ga As Ga P Ga As Ga P Ga As Ga P Ga As Ga P Ga As Ga P Ga As Ga P Ga As Ga P Ga As Ga P Ga As Ga P Ga As Ga P Ga As Ga P Ga As Ga P Ga As Ga P Ga As Ga P Ga As Ga P Ga As Ga P Ga As Ga P Ga As Ga P Ga As Ga P", "substrate_atoms": 105, "positions_from_the_learned_potential_A": [[-0.0, 11.88, 7.22], [1.88, 10.89, 7.83], [0.0, 8.55, 7.7], [-0.0, 13.83, 8.2], [-3.77, 5.41, 8.95], [1.88, 10.35, 10.03], [-0.0, 9.36, 10.78], [0.0, 14.61, 10.98], [1.88, 12.36, 11.11], [0.0, 11.37, 11.82], [0.0, 8.92, 13.08], [1.88, 7.94, 13.82], [-3.77, 5.71, 13.94], [0.0, 10.93, 14.06], [1.88, 9.96, 14.8], [1.88, 7.49, 16.02], [-3.77, 6.51, 16.75], [0.0, 11.74, 16.87], [1.88, 9.51, 17.0], [0.0, 8.53, 17.73], [-3.77, 6.06, 18.95], [0.0, 12.55, 19.69], [1.88, 10.32, 19.81], [-0.0, 8.08, 19.93], [0.0, 14.57, 20.66], [-0.03, 12.11, 21.93], [1.86, 11.11, 22.66], [-0.0, 8.89, 22.82], [-0.01, 14.13, 22.9], [-3.82, 5.7, 23.68], [1.79, 10.64, 24.87], [-0.02, 9.68, 25.69], [-1.84, 7.46, 25.72], [-3.7, 5.23, 25.89], [0.09, 11.62, 26.88], [1.88, 4.42, 7.22], [-1.88, 10.89, 7.83], [-3.77, 8.55, 7.7], [1.88, 6.37, 8.2], [3.77, 5.41, 8.95], [-1.88, 10.35, 10.03], [-3.77, 9.36, 10.78], [1.88, 7.15, 10.98], [-1.88, 12.36, 11.11], [1.88, 3.9, 11.82], [-3.77, 8.92, 13.08], [-1.88, 7.94, 13.82], [3.77, 5.71, 13.94], [1.88, 3.47, 14.06], [-1.88, 9.96, 14.8], [-1.88, 7.49, 16.02], [3.77, 6.51, 16.75], [1.88, 4.28, 16.87], [-1.88, 9.51, 17.0], [-3.77, 8.53, 17.73], [3.77, 6.06, 18.95], [1.88, 5.09, 19.69], [-1.88, 10.32, 19.81], [-3.77, 8.08, 19.93], [1.88, 7.1, 20.66], [1.94, 4.64, 21.94], [-1.87, 11.13, 22.72], [-3.76, 8.88, 22.82], [1.9, 6.66, 22.92], [3.81, 5.71, 23.82], [-1.86, 10.7, 24.98], [-3.75, 9.66, 25.64], [-0.0, 0.09, 26.38], [3.77, 5.18, 26.09], [1.71, 4.23, 26.63], [-1.88, 4.42, 7.22], [-0.0, 3.43, 7.83], [3.77, 8.55, 7.7], [-1.89, 6.37, 8.2], [-0.0, 5.41, 8.95], [0.0, 2.88, 10.03], [3.77, 9.36, 10.78], [-1.88, 7.15, 10.98], [0.0, 4.9, 11.11], [-1.88, 3.9, 11.82], [3.77, 8.92, 13.08], [0.0, 0.48, 13.82], [0.0, 5.71, 13.94], [-1.88, 3.47, 14.06], [0.0, 2.49, 14.8], [-0.0, 0.03, 16.02], [0.0, 6.51, 16.75], [-1.88, 4.28, 16.87], [-0.0, 2.04, 17.0], [3.77, 8.53, 17.73], [-0.0, 6.06, 18.95], [-1.88, 5.09, 19.69], [0.0, 2.85, 19.81], [3.77, 8.08, 19.93], [-1.88, 7.1, 20.66], [-1.91, 4.62, 21.93], [0.01, 3.63, 22.61], [3.76, 8.86, 22.84], [-1.89, 6.66, 22.9], [0.02, 5.67, 23.58], [0.05, 3.12, 24.79], [3.74, 9.72, 25.64], [1.8, 7.44, 25.9], [-0.05, 5.21, 25.74], [-1.84, 4.27, 26.27], [-1.28, 9.55, 49.61], [-0.04, 0.23, 50.38], [-4.44, 7.69, 48.25], [-3.04, 9.55, 48.08], [-1.68, 9.55, 46.14], [-0.17, 0.23, 46.2], [-4.44, 7.69, 44.21], [-3.03, 9.56, 44.21], [-1.7, 9.58, 42.25], [5.44, 7.71, 42.25], [-4.44, 7.69, 40.28], [-3.03, 9.56, 40.28], [-1.7, 9.58, 38.32], [5.44, 7.71, 38.32], [-4.44, 7.69, 36.36], [-3.03, 9.56, 36.36], [-1.7, 9.58, 34.4], [5.44, 7.71, 34.4], [-4.42, 7.72, 32.45], [-3.04, 9.57, 32.46], [-1.72, 9.49, 30.5], [-0.25, 0.34, 30.54], [-4.41, 7.71, 28.66], [-2.86, 9.47, 28.46], [4.37, 5.82, 49.61], [-0.04, 3.96, 50.38], [1.21, 3.96, 48.25], [2.62, 5.82, 48.08], [3.97, 5.82, 46.14], [-0.17, 3.96, 46.2], [1.22, 3.95, 44.21], [2.62, 5.82, 44.21], [3.95, 5.84, 42.25], [-0.21, 3.98, 42.25], [1.22, 3.95, 40.28], [2.62, 5.82, 40.28], [3.95, 5.84, 38.32], [-0.21, 3.98, 38.32], [1.22, 3.95, 36.36], [2.62, 5.82, 36.36], [3.95, 5.84, 34.4], [-0.21, 3.98, 34.4], [1.17, 3.96, 32.37], [2.56, 5.84, 32.54], [4.03, 5.88, 30.75], [-0.17, 3.99, 30.3], [1.69, 4.0, 28.62], [2.98, 5.87, 28.75], [-1.28, 2.09, 49.61], [-0.04, 7.69, 50.38], [1.21, 7.69, 48.25], [2.62, 9.55, 48.08], [3.97, 9.55, 46.14], [-0.17, 7.69, 46.2], [1.22, 7.69, 44.21], [2.62, 9.56, 44.21], [3.95, 9.58, 42.25], [-0.21, 7.71, 42.25], [1.22, 7.69, 40.28], [2.62, 9.56, 40.28], [3.95, 9.58, 38.32], [-0.21, 7.71, 38.32], [1.22, 7.69, 36.36], [2.62, 9.56, 36.36], [3.95, 9.58, 34.4], [-0.21, 7.71, 34.4], [1.19, 7.72, 32.4], [2.63, 9.57, 32.44], [3.89, 9.66, 30.42], [-0.19, 7.65, 30.38], [1.59, 7.67, 28.67], [2.6, 9.7, 28.43], [-1.28, 5.82, 49.61], [-0.04, 11.42, 50.38], [1.21, 11.42, 48.25], [-3.04, 5.82, 48.08], [-1.68, 5.82, 46.14], [-0.17, 11.42, 46.2], [1.22, 11.42, 44.21], [-3.03, 5.82, 44.21], [-1.7, 5.84, 42.25], [-0.21, 11.44, 42.25], [1.22, 11.42, 40.28], [-3.03, 5.82, 40.28], [-1.7, 5.84, 38.32], [-0.21, 11.44, 38.32], [1.22, 11.42, 36.36], [-3.03, 5.82, 36.36], [-1.7, 5.84, 34.4], [-0.21, 11.44, 34.4], [1.25, 11.43, 32.46], [-3.02, 5.84, 32.44], [-1.73, 5.81, 30.44], [-0.29, 11.39, 30.61], [1.05, 11.47, 28.65], [-3.17, 5.82, 28.61]], "relaxed_positions_A": [[-0.0, 11.88, 7.22], [1.88, 10.89, 7.83], [0.0, 8.55, 7.7], [-0.0, 13.83, 8.2], [-3.77, 5.41, 8.95], [1.88, 10.35, 10.03], [-0.0, 9.36, 10.78], [0.0, 14.61, 10.98], [1.88, 12.36, 11.11], [0.0, 11.37, 11.82], [0.0, 8.92, 13.08], [1.88, 7.94, 13.82], [-3.77, 5.71, 13.94], [0.0, 10.93, 14.06], [1.88, 9.96, 14.8], [1.88, 7.49, 16.02], [-3.77, 6.51, 16.75], [0.0, 11.74, 16.87], [1.88, 9.51, 17.0], [0.0, 8.53, 17.73], [-3.77, 6.06, 18.95], [0.0, 12.55, 19.69], [1.88, 10.32, 19.81], [0.0, 8.08, 19.93], [0.0, 14.57, 20.66], [-0.02, 12.12, 21.88], [1.86, 11.13, 22.61], [0.0, 8.9, 22.74], [-0.0, 14.12, 22.87], [-3.81, 5.7, 23.58], [1.79, 10.65, 24.76], [-0.01, 9.69, 25.55], [-1.83, 7.47, 25.63], [-3.69, 5.22, 25.78], [0.08, 11.63, 26.72], [1.88, 4.42, 7.22], [-1.88, 10.89, 7.83], [-3.77, 8.55, 7.7], [1.88, 6.37, 8.2], [3.77, 5.41, 8.95], [-1.88, 10.35, 10.03], [-3.77, 9.36, 10.78], [1.88, 7.15, 10.98], [-1.88, 12.36, 11.11], [1.88, 3.9, 11.82], [-3.77, 8.92, 13.08], [-1.88, 7.94, 13.82], [3.77, 5.71, 13.94], [1.88, 3.47, 14.06], [-1.88, 9.96, 14.8], [-1.88, 7.49, 16.02], [3.77, 6.51, 16.75], [1.88, 4.28, 16.87], [-1.88, 9.51, 17.0], [-3.77, 8.53, 17.73], [3.77, 6.06, 18.95], [1.88, 5.09, 19.69], [-1.88, 10.32, 19.81], [-3.77, 8.08, 19.93], [1.88, 7.1, 20.66], [1.94, 4.64, 21.89], [-1.86, 11.15, 22.66], [-3.76, 8.88, 22.75], [1.91, 6.65, 22.88], [3.81, 5.7, 23.71], [-1.84, 10.7, 24.86], [-3.73, 9.68, 25.53], [-0.0, 0.08, 26.19], [3.78, 5.17, 25.97], [1.74, 4.24, 26.45], [-1.88, 4.42, 7.22], [-0.0, 3.43, 7.83], [3.77, 8.55, 7.7], [-1.89, 6.37, 8.2], [-0.0, 5.41, 8.95], [0.0, 2.88, 10.03], [3.77, 9.36, 10.78], [-1.88, 7.15, 10.98], [0.0, 4.9, 11.11], [-1.88, 3.9, 11.82], [3.77, 8.92, 13.08], [0.0, 0.48, 13.82], [0.0, 5.71, 13.94], [-1.88, 3.47, 14.06], [0.0, 2.49, 14.8], [0.0, 0.03, 16.02], [0.0, 6.51, 16.75], [-1.88, 4.28, 16.87], [0.0, 2.04, 17.0], [3.77, 8.53, 17.73], [0.0, 6.06, 18.95], [-1.88, 5.09, 19.69], [0.0, 2.85, 19.81], [3.77, 8.08, 19.93], [-1.88, 7.1, 20.66], [-1.9, 4.62, 21.88], [0.02, 3.64, 22.57], [3.77, 8.87, 22.77], [-1.89, 6.65, 22.87], [0.02, 5.66, 23.49], [0.07, 3.13, 24.7], [3.74, 9.74, 25.53], [1.82, 7.44, 25.74], [-0.03, 5.2, 25.62], [-1.84, 4.28, 26.09], [-1.31, 9.56, 49.49], [-0.07, 0.23, 50.26], [-4.47, 7.69, 48.13], [-3.06, 9.56, 47.96], [-1.71, 9.56, 46.02], [-0.2, 0.23, 46.08], [-4.46, 7.69, 44.09], [-3.06, 9.56, 44.09], [-1.73, 9.58, 42.13], [5.41, 7.71, 42.13], [-4.46, 7.69, 40.17], [-3.06, 9.56, 40.16], [-1.73, 9.58, 38.2], [5.41, 7.71, 38.2], [-4.46, 7.69, 36.24], [-3.06, 9.56, 36.24], [-1.73, 9.58, 34.28], [5.41, 7.71, 34.28], [-4.45, 7.73, 32.33], [-3.07, 9.57, 32.34], [-1.76, 9.5, 30.38], [-0.28, 0.34, 30.41], [-4.43, 7.7, 28.54], [-2.9, 9.47, 28.33], [4.34, 5.83, 49.49], [-0.07, 3.96, 50.26], [1.18, 3.96, 48.13], [2.59, 5.83, 47.96], [3.94, 5.83, 46.02], [-0.2, 3.96, 46.08], [1.19, 3.96, 44.09], [2.59, 5.83, 44.09], [3.92, 5.85, 42.13], [-0.24, 3.98, 42.13], [1.19, 3.96, 40.17], [2.59, 5.83, 40.16], [3.92, 5.85, 38.2], [-0.24, 3.98, 38.2], [1.19, 3.96, 36.24], [2.59, 5.83, 36.24], [3.92, 5.85, 34.28], [-0.24, 3.98, 34.28], [1.15, 3.96, 32.26], [2.54, 5.84, 32.41], [4.01, 5.87, 30.62], [-0.19, 4.0, 30.18], [1.66, 4.02, 28.5], [2.96, 5.88, 28.6], [-1.31, 2.1, 49.49], [-0.07, 7.7, 50.26], [1.18, 7.69, 48.13], [2.59, 9.56, 47.96], [3.94, 9.56, 46.02], [-0.2, 7.7, 46.08], [1.19, 7.69, 44.09], [2.59, 9.56, 44.09], [3.92, 9.58, 42.13], [-0.24, 7.71, 42.13], [1.19, 7.69, 40.17], [2.59, 9.56, 40.16], [3.92, 9.58, 38.2], [-0.24, 7.71, 38.2], [1.19, 7.69, 36.24], [2.59, 9.56, 36.24], [3.92, 9.58, 34.28], [-0.24, 7.71, 34.28], [1.17, 7.72, 32.29], [2.61, 9.58, 32.31], [3.85, 9.66, 30.29], [-0.22, 7.66, 30.26], [1.56, 7.68, 28.57], [2.59, 9.69, 28.26], [-1.31, 5.83, 49.49], [-0.07, 11.43, 50.26], [1.18, 11.42, 48.13], [-3.06, 5.83, 47.96], [-1.71, 5.83, 46.02], [-0.2, 11.43, 46.08], [1.19, 11.42, 44.09], [-3.06, 5.83, 44.09], [-1.73, 5.85, 42.13], [-0.24, 11.44, 42.13], [1.19, 11.42, 40.17], [-3.06, 5.83, 40.16], [-1.73, 5.85, 38.2], [-0.24, 11.44, 38.2], [1.19, 11.42, 36.24], [-3.06, 5.83, 36.24], [-1.73, 5.85, 34.28], [-0.24, 11.44, 34.28], [1.22, 11.43, 32.35], [-3.05, 5.85, 32.32], [-1.76, 5.81, 30.33], [-0.31, 11.38, 30.47], [1.03, 11.47, 28.5], [-3.17, 5.81, 28.48]], "largest_force_eV_per_A": 0.06}, "run_times": ["structure search with the learned potential PET-MAD and D3 (201 atoms): 585 s on 16 vCPUs (AMD EPYC).", "r²SCAN+rVV10 potentials and edges of a bulk crystal in our DFT code, 2 runs (4 to 5 atoms): 4 to 7 s each on 16 vCPUs (AMD EPYC, Intel Xeon).", "HSE06 band edges of a bulk crystal in our DFT code (5 atoms): 28 s on 16 vCPUs (AMD EPYC).", "HSE06 band edges of a bulk crystal in our DFT code (4 atoms): 6 s on 16 vCPUs (AMD EPYC).", "r²SCAN+rVV10 relaxation of a slab in our DFT code, 5 runs (96 to 201 atoms): 63 to 1,113 s each on 16 vCPUs (AMD EPYC).", "r²SCAN+rVV10 single point of a slab in our DFT code, 2 runs (201 atoms): 315 to 414 s each on 60 vCPUs (AMD EPYC).", "r²SCAN+rVV10 single point of a slab in our DFT code, 3 runs (96 to 105 atoms): 145 to 262 s each on 16 vCPUs (AMD EPYC, Intel Xeon)."]}